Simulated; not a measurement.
{"material": "Fm-3m InTe(100) on I4₁/a BaMoO₄(001)", "family": "metals on semiconductors and insulators", "design": {"substrate": "BaMoO4", "film": "InTe", "fit": 1}, "method": "One abrupt interface between two stoichiometric slabs in vacuum, at 0 K, with the film strained to the substrate. Indices are on the axes of each space group's standard setting. Each crystal was relaxed beforehand in r²SCAN+rVV10 in VASP. The learned potential PET-MAD ranked its faces and endings, and with D3 chose the arrangement, and but for magnetic metals and some other magnets set the film's thinning and inner displacements and each slab's far face, which DFT holds as they are. r²SCAN+rVV10 in our DFT code (PAW, 480 eV, dipole correction) relaxed up to 6 Å on each side of the interface, and the same atoms of each slab alone, for up to three pairs of endings. The values are those of the pair with the highest work of separation less the cost of its two cuts, which is the potential's less what the bare slabs gain in DFT. Band edges are those of the unstrained bulk crystals in HSE06, plus any spin–orbit shift from r²SCAN in VASP, lined up by the atoms' potentials in each slab's middle, and followed to the interface along any field there.", "check_against_measurements": {"summary": "The barriers were compared with published measurements on 249 pairs, whatever face was measured and with a pair's two barriers related by its measured gap, and were 0.45 eV off for electrons and 0.53 for holes (root mean square), with the largest misses on wide gaps. Their differences between two substrates under one metal beat predicting none, though for electrons only narrowly without the gaps of over 5 eV, but those between two metals on one substrate didn't: they were 0.44 eV off against 0.38, though 70% of those measured at 0.2 eV or more had the right sign. The works were compared with those of 62 pairs, mostly from liquid drops on ceramics or glass and then raised by 28% (the median by which the solid metals' calculated surface energies exceed their liquids' measured surface tensions), and were 0.76 J/m² too high on average, most of all on nitrides, SiC and diamond, and their differences were worse than predicting none (1.04 against 0.54 J/m²). The dipole is unchecked. Where two metals' barriers were calculated to differ by 0.65 eV or more, the measured difference was typically a third of that, so a ranking of metals is the calculation's, and may not hold in real contacts. The 25 electron barriers that were calculated at 0.6 eV or less, with 1.5 eV or more for holes, were 0.5 eV too low on average. About a fifth of the library was added after this comparison: most of its magnets, ordered alloys and semimetals, every crystal of over 24 atoms, and those with Pr, Nd or a noble gas. Eleven electron barriers with those metals, seven of them Cr's, were then 0.77 eV off, or 0.43 without Cr on BN, which was 2.2 eV too low. Three more were stopped unfinished.", "properties": {"electron barrier": {"bar": "missed, with an error in a change of substrate of 0.63 eV, against a bar of 0.40 and 1.31 for predicting no change", "least_change_taken_as_resolved": "0.65 eV"}, "hole barrier": {"bar": "missed, with an error in a change of substrate of 0.80 eV, against a bar of 0.40 and 1.71 for predicting no change", "least_change_taken_as_resolved": "0.8 eV"}}, "failed": {"a barrier's change between two metals on one substrate": "an error of 0.44 eV, against a bar of 0.40 and 0.38 for predicting no change", "work of separation": "an error in a change of 1.04 J/m², against a bar of 0.45 and 0.54 for predicting no change"}}, "known_limit": "Against measurements of liquid metals on crystals with a gap, this method's works of separation did worse than predicting no change. They are those of ideal, clean faces, and can be many times the measured ones, above all on diamond, SiC and nitrides. Our DFT code often warns that a k-mesh, which is shifted off Γ, lacks the crystal's symmetry. For 107 bulk crystals with that warning, the HSE06 gaps were within 0.1 eV of VASP's. Its effect on the slabs is untested.", "warnings": ["Nothing tests how far the two crystals would react in time, or whether this interface could be grown. Other faces, endings or oxygen contents can give very different values."], "substrate": {"formula": "BaMoO4", "space_group": "I4_1/a", "lattice_lengths_A": [5.588, 5.588, 12.626], "face": "(001)", "cells_in_the_ending": 1, "outer_planes_before_relaxing": "O₂, BaMo at 1.0 Å, O₂ at 2.0 Å", "on_the_relaxed_bare_face": "each element's outermost atom lies at a depth of 0.0 Å for O, 0.9 Å for Ba and 1.0 Å for Mo", "hse06_gap_eV": 5.52, "r2scan_rvv10_gap_without_spin_orbit_coupling_eV": 4.45, "spin_orbit_coupling_included": true, "bare_ionisation_energy_eV": 7.99, "bare_electron_affinity_eV": 2.47}, "film": {"formula": "InTe", "space_group": "Fm-3m", "lattice_lengths_A": [6.197, 6.197, 6.197], "face": "(100)", "cells_in_the_ending": 1, "outer_planes_before_relaxing": "InTe, InTe at 3.1 Å", "on_the_relaxed_bare_face": "each element's outermost atom lies at a depth of 0.0 Å for Te and 0.3 Å for In", "note": "The lattice lengths are the unstrained crystal's, and the bare levels the strained film's.", "bare_work_function_eV": 4.51}, "fit": "8 cells of InTe(100) on 5 of BaMoO₄(001), with [010] along [120], in 156.1 Å² and 244 atoms; the film is strained by +0.8% and +0.8% in the plane and −0.2% along its normal", "values": {"electron_barrier_eV": 1.59, "hole_barrier_eV": 3.93, "work_of_separation_J_per_m2": 0.33, "shortest_distance_across_A": 2.44, "interface_dipole_eV": 0.46}, "standard_errors": {}, "definitions": {"electron_barrier_eV": "The substrate's conduction edge less the Fermi level.", "hole_barrier_eV": "The Fermi level less the substrate's valence edge.", "work_of_separation_J_per_m2": "The energy to part the interface into two relaxed slabs, with the film still strained.", "shortest_distance_across_A": "The shortest distance between an atom of the substrate and one of the film.", "interface_dipole_eV": "How far joining raises the film's levels against the substrate's, from where a common vacuum level puts them."}, "search": ["the learned potential PET-MAD, with D3's dispersion, relaxed 32 placings, and has a work of separation of 0.36 J/m² for this one", "BaMoO₄ ends, before relaxing and in one cell of its face, in O₂, BaMo at 1.0 Å, O₂ at 2.0 Å", "InTe ends, before relaxing and in one cell of its face, in InTe, InTe at 3.1 Å"], "other_endings": [], "bonding": "shortest distance across 2.44 Å (In–O, the film's atom first); contacts within 1.17 times their covalent radii and 0.7 Å of both atoms' shortest: Te–Ba 1.3 per nm² at 3.63–3.65 Å, In–Ba 0.6 per nm² at 4.16 Å", "structure": {"cell_A": [[5.588, 11.176, 0.0], [-11.176, 5.588, 0.0], [0.0, 0.0, 43.2]], "symbols": "O O Ba Mo O O O O Ba Mo O O O O Ba Mo O O O O Ba Mo O O O O Ba Mo O O O O Ba Mo O O O O Ba Mo O O O O Ba Mo O O O O Ba Mo O O O O Ba Mo O O O O Ba Mo O O O O Ba Mo O O O O Ba Mo O O O O Ba Mo O O O O Ba Mo O O O O Ba Mo O O O O Ba Mo O O O O Ba Mo O O O O Ba Mo O O O O Ba Mo O O O O Ba Mo O O O O Ba Mo O O O O Ba Mo O O O O Ba Mo O O O O Ba Mo O O O O Ba Mo O O O O Ba Mo O O O O Ba Mo O O O O Ba Mo O O O O Ba Mo O O In Te In Te In Te In Te In Te In Te In Te In Te In Te In Te In Te In Te In Te In Te In Te In Te In Te In Te In Te In Te In Te In Te In Te In Te In Te In Te In Te In Te In Te In Te In Te In Te", "substrate_atoms": 180, "positions_from_the_learned_potential_A": [[-4.37, 9.15, 6.72], [-1.23, 7.62, 6.72], [-2.8, 5.59, 7.65], [-5.59, 8.38, 7.71], [-0.78, 9.69, 8.66], [-4.81, 7.07, 8.65], [-2.09, 7.08, 9.82], [-3.5, 9.68, 9.82], [-5.59, 5.59, 10.8], [-2.79, 8.38, 10.8], [-4.09, 7.69, 11.79], [-1.5, 9.07, 11.79], [-1.5, 6.28, 12.96], [-4.09, 10.48, 12.96], [-5.59, 8.38, 13.95], [-2.79, 5.59, 13.95], [-3.49, 6.89, 14.95], [-2.1, 9.88, 14.95], [-4.9, 9.88, 16.12], [-0.69, 6.89, 16.12], [-2.79, 8.38, 17.11], [-5.59, 5.59, 17.11], [-1.3, 10.48, 18.1], [-4.29, 6.28, 18.1], [-4.29, 9.07, 19.28], [-1.3, 7.69, 19.28], [-2.8, 5.56, 20.22], [-5.59, 8.39, 20.26], [-0.68, 9.68, 21.26], [-4.9, 7.08, 21.25], [-2.03, 7.04, 22.33], [-3.56, 9.73, 22.27], [-5.56, 5.64, 23.41], [-2.81, 8.4, 23.19], [-4.08, 7.73, 24.19], [-1.58, 9.12, 24.22], [-4.37, 14.74, 6.72], [-1.23, 13.2, 6.72], [-2.8, 11.18, 7.65], [-5.59, 13.97, 7.71], [-6.37, 4.1, 8.66], [-4.81, 12.66, 8.65], [-2.09, 12.67, 9.82], [-3.5, 15.27, 9.82], [-5.59, 11.18, 10.8], [-2.79, 13.97, 10.8], [-4.09, 13.28, 11.79], [-1.5, 14.66, 11.79], [-1.5, 11.87, 12.96], [-9.68, 4.9, 12.96], [-5.59, 13.97, 13.95], [-2.79, 11.18, 13.95], [-3.49, 12.48, 14.95], [-7.69, 4.29, 14.95], [-4.9, 15.47, 16.12], [-0.69, 12.48, 16.12], [-2.79, 13.97, 17.11], [-5.59, 11.18, 17.11], [-6.89, 4.9, 18.1], [-4.29, 11.87, 18.1], [-4.29, 14.66, 19.28], [-1.3, 13.28, 19.28], [-2.79, 11.21, 20.21], [-5.59, 13.97, 20.26], [-6.28, 4.09, 21.26], [-4.91, 12.68, 21.28], [-2.05, 12.66, 22.46], [-3.6, 15.27, 22.33], [-5.56, 11.17, 23.4], [-2.8, 14.03, 23.33], [-4.03, 13.35, 24.42], [-7.17, 3.68, 24.28], [1.22, 3.56, 6.72], [-6.82, 7.62, 6.72], [-8.38, 5.59, 7.65], [-0.0, 2.79, 7.71], [-6.37, 9.69, 8.66], [-10.4, 7.07, 8.65], [-7.68, 7.08, 9.82], [-9.08, 9.68, 9.82], [-0.0, 0.0, 10.8], [-8.38, 8.38, 10.8], [-9.68, 7.69, 11.79], [-7.08, 9.07, 11.79], [-7.08, 6.28, 12.96], [1.5, 4.9, 12.96], [0.0, 2.79, 13.95], [-8.38, 5.59, 13.95], [-9.07, 6.89, 14.95], [-7.69, 9.88, 14.95], [0.69, 4.29, 16.12], [-6.28, 6.89, 16.12], [-8.38, 8.38, 17.11], [-11.18, 5.59, 17.11], [-6.89, 10.48, 18.1], [-9.88, 6.28, 18.1], [1.3, 3.49, 19.28], [-6.89, 7.69, 19.28], [-8.37, 5.61, 20.23], [0.0, 2.79, 20.26], [-6.31, 9.66, 21.28], [0.73, 1.51, 21.25], [-7.72, 7.07, 22.58], [-9.05, 9.78, 22.46], [5.58, 11.18, 23.36], [-8.51, 8.41, 23.45], [-9.93, 7.81, 24.27], [-7.36, 9.07, 24.68], [1.22, 9.15, 6.72], [-6.82, 13.2, 6.72], [2.79, 5.59, 7.65], [-0.0, 8.38, 7.71], [4.81, 9.69, 8.66], [0.78, 7.07, 8.65], [3.49, 7.08, 9.82], [2.09, 9.68, 9.82], [-0.0, 5.59, 10.8], [2.79, 8.38, 10.8], [1.5, 7.69, 11.79], [4.09, 9.07, 11.79], [-7.08, 11.87, 12.96], [1.5, 10.48, 12.96], [0.0, 8.38, 13.95], [-8.38, 11.18, 13.95], [2.1, 6.89, 14.95], [3.49, 9.88, 14.95], [0.69, 9.88, 16.12], [-6.28, 12.48, 16.12], [2.79, 8.38, 17.11], [0.0, 5.59, 17.11], [4.29, 10.48, 18.1], [1.3, 6.28, 18.1], [1.3, 9.07, 19.28], [-6.89, 13.28, 19.28], [2.79, 5.58, 20.21], [0.0, 8.37, 20.26], [-6.32, 15.26, 21.24], [0.71, 7.1, 21.28], [3.48, 6.98, 22.42], [2.16, 9.7, 22.6], [-0.02, 5.59, 23.41], [2.96, 8.35, 23.43], [1.85, 7.68, 24.68], [4.41, 8.91, 24.23], [-4.37, 3.56, 6.72], [-1.23, 2.03, 6.72], [2.79, 11.18, 7.65], [-0.0, 13.97, 7.71], [-0.78, 4.1, 8.66], [0.78, 12.66, 8.65], [-2.09, 1.49, 9.82], [-3.5, 4.09, 9.82], [-0.0, 11.18, 10.8], [-2.79, 2.79, 10.8], [-4.09, 2.1, 11.79], [-1.5, 3.49, 11.79], [4.09, 11.87, 12.96], [-4.09, 4.9, 12.96], [-5.59, 2.79, 13.95], [2.79, 11.18, 13.95], [2.1, 12.48, 14.95], [-2.1, 4.29, 14.95], [-4.9, 4.29, 16.12], [-0.69, 1.3, 16.12], [-2.79, 2.79, 17.11], [0.0, 11.18, 17.11], [-1.3, 4.9, 18.1], [1.3, 11.87, 18.1], [-4.29, 3.49, 19.28], [-1.3, 2.1, 19.28], [2.78, 11.16, 20.23], [-5.59, 2.79, 20.26], [-0.67, 4.09, 21.28], [0.7, 12.68, 21.26], [-2.0, 1.5, 22.32], [-3.51, 4.11, 22.52], [-0.02, 11.14, 23.41], [-2.76, 2.73, 23.36], [1.61, 13.07, 24.32], [-1.48, 3.36, 24.42], [3.59, 10.49, 36.22], [0.8, 11.89, 36.48], [0.8, 11.89, 33.38], [3.59, 10.49, 33.21], [3.7, 10.5, 29.94], [0.85, 11.92, 30.3], [0.96, 11.98, 27.4], [3.47, 10.52, 26.93], [0.8, 4.9, 36.22], [-1.99, 6.3, 36.48], [-1.99, 6.3, 33.38], [0.8, 4.91, 33.21], [0.8, 4.92, 30.0], [-2.0, 6.36, 30.15], [-1.97, 6.41, 27.04], [0.97, 4.98, 26.93], [-6.19, 11.89, 36.22], [2.2, 7.7, 36.48], [2.2, 7.7, 33.38], [-6.19, 11.89, 33.21], [-6.18, 11.87, 29.99], [2.22, 7.72, 30.17], [2.18, 7.77, 26.98], [-6.39, 11.78, 26.93], [-1.99, 13.28, 36.22], [-4.79, 14.68, 36.48], [-4.79, 14.68, 33.38], [-1.99, 13.29, 33.21], [-2.03, 13.2, 30.06], [-4.77, 14.66, 30.17], [-4.72, 14.37, 26.61], [-1.78, 13.19, 27.11], [-8.98, 6.3, 36.22], [-0.6, 2.11, 36.48], [-0.59, 2.11, 33.38], [-8.98, 6.3, 33.21], [-9.06, 6.28, 29.96], [-0.61, 2.13, 30.17], [-0.68, 2.37, 26.64], [-8.85, 6.25, 26.95], [-4.79, 7.7, 36.22], [-7.58, 9.09, 36.48], [-7.58, 9.1, 33.38], [-4.79, 7.7, 33.21], [-4.84, 7.67, 30.06], [-7.6, 9.07, 30.18], [-7.59, 9.0, 26.98], [-4.96, 7.55, 27.14], [-0.6, 9.09, 36.22], [-3.39, 10.49, 36.48], [-3.39, 10.49, 33.38], [-0.6, 9.1, 33.21], [-0.53, 9.12, 30.06], [-3.38, 10.43, 30.16], [-3.41, 10.37, 27.04], [-0.44, 9.24, 27.13], [-3.39, 3.5, 36.22], [-6.19, 4.9, 36.48], [-6.18, 4.91, 33.38], [-3.39, 3.51, 33.21], [-3.34, 3.58, 30.07], [-6.22, 4.88, 30.32], [-6.33, 4.8, 27.43], [-3.6, 3.6, 27.13]], "relaxed_positions_A": [[-4.37, 9.15, 6.72], [-1.23, 7.62, 6.72], [-2.8, 5.59, 7.65], [-5.59, 8.38, 7.71], [-0.78, 9.69, 8.66], [-4.81, 7.07, 8.65], [-2.09, 7.08, 9.82], [-3.5, 9.68, 9.82], [-5.59, 5.59, 10.8], [-2.79, 8.38, 10.8], [-4.09, 7.69, 11.79], [-1.5, 9.07, 11.79], [-1.5, 6.28, 12.96], [-4.09, 10.48, 12.96], [-5.59, 8.38, 13.95], [-2.79, 5.59, 13.95], [-3.49, 6.89, 14.95], [-2.1, 9.88, 14.95], [-4.9, 9.88, 16.12], [-0.69, 6.89, 16.12], [-2.79, 8.38, 17.11], [-5.59, 5.59, 17.11], [-1.3, 10.48, 18.1], [-4.29, 6.28, 18.1], [-4.29, 9.07, 19.28], [-1.3, 7.69, 19.28], [-2.8, 5.57, 20.24], [-5.59, 8.38, 20.27], [-0.68, 9.69, 21.26], [-4.91, 7.07, 21.25], [-1.99, 7.07, 22.28], [-3.61, 9.69, 22.24], [-5.58, 5.6, 23.45], [-2.81, 8.39, 23.17], [-4.04, 7.66, 24.17], [-1.61, 9.16, 24.19], [-4.37, 14.74, 6.72], [-1.23, 13.2, 6.72], [-2.8, 11.18, 7.65], [-5.59, 13.97, 7.71], [-6.37, 4.1, 8.66], [-4.81, 12.66, 8.65], [-2.09, 12.67, 9.82], [-3.5, 15.27, 9.82], [-5.59, 11.18, 10.8], [-2.79, 13.97, 10.8], [-4.09, 13.28, 11.79], [-1.5, 14.66, 11.79], [-1.5, 11.87, 12.96], [-9.68, 4.9, 12.96], [-5.59, 13.97, 13.95], [-2.79, 11.18, 13.95], [-3.49, 12.48, 14.95], [-7.69, 4.29, 14.95], [-4.9, 15.47, 16.12], [-0.69, 12.48, 16.12], [-2.79, 13.97, 17.11], [-5.59, 11.18, 17.11], [-6.89, 4.9, 18.1], [-4.29, 11.87, 18.1], [-4.29, 14.66, 19.28], [-1.3, 13.28, 19.28], [-2.79, 11.2, 20.23], [-5.59, 13.97, 20.27], [-6.3, 4.09, 21.25], [-4.91, 12.67, 21.26], [-2.0, 12.67, 22.35], [-3.62, 15.26, 22.31], [-5.58, 11.17, 23.43], [-2.79, 13.99, 23.26], [-3.99, 13.24, 24.3], [-7.18, 3.62, 24.24], [1.22, 3.56, 6.72], [-6.82, 7.62, 6.72], [-8.38, 5.59, 7.65], [-0.0, 2.79, 7.71], [-6.37, 9.69, 8.66], [-10.4, 7.07, 8.65], [-7.68, 7.08, 9.82], [-9.08, 9.68, 9.82], [-0.0, 0.0, 10.8], [-8.38, 8.38, 10.8], [-9.68, 7.69, 11.79], [-7.08, 9.07, 11.79], [-7.08, 6.28, 12.96], [1.5, 4.9, 12.96], [0.0, 2.79, 13.95], [-8.38, 5.59, 13.95], [-9.07, 6.89, 14.95], [-7.69, 9.88, 14.95], [0.69, 4.29, 16.12], [-6.28, 6.89, 16.12], [-8.38, 8.38, 17.11], [-11.18, 5.59, 17.11], [-6.89, 10.48, 18.1], [-9.88, 6.28, 18.1], [1.3, 3.49, 19.28], [-6.89, 7.69, 19.28], [-8.37, 5.6, 20.27], [0.0, 2.79, 20.27], [-6.31, 9.65, 21.27], [0.74, 1.51, 21.25], [-7.69, 7.08, 22.54], [-9.06, 9.78, 22.41], [5.6, 11.18, 23.43], [-8.48, 8.43, 23.4], [-9.89, 7.82, 24.23], [-7.34, 9.09, 24.61], [1.22, 9.15, 6.72], [-6.82, 13.2, 6.72], [2.79, 5.59, 7.65], [-0.0, 8.38, 7.71], [4.81, 9.69, 8.66], [0.78, 7.07, 8.65], [3.49, 7.08, 9.82], [2.09, 9.68, 9.82], [-0.0, 5.59, 10.8], [2.79, 8.38, 10.8], [1.5, 7.69, 11.79], [4.09, 9.07, 11.79], [-7.08, 11.87, 12.96], [1.5, 10.48, 12.96], [0.0, 8.38, 13.95], [-8.38, 11.18, 13.95], [2.1, 6.89, 14.95], [3.49, 9.88, 14.95], [0.69, 9.88, 16.12], [-6.28, 12.48, 16.12], [2.79, 8.38, 17.11], [0.0, 5.59, 17.11], [4.29, 10.48, 18.1], [1.3, 6.28, 18.1], [1.3, 9.07, 19.28], [-6.89, 13.28, 19.28], [2.79, 5.59, 20.23], [0.0, 8.38, 20.27], [-6.32, 15.26, 21.25], [0.72, 7.11, 21.27], [3.49, 6.99, 22.39], [2.11, 9.69, 22.55], [0.0, 5.59, 23.44], [2.92, 8.34, 23.39], [1.81, 7.67, 24.61], [4.34, 8.93, 24.2], [-4.37, 3.56, 6.72], [-1.23, 2.03, 6.72], [2.79, 11.18, 7.65], [-0.0, 13.97, 7.71], [-0.78, 4.1, 8.66], [0.78, 12.66, 8.65], [-2.09, 1.49, 9.82], [-3.5, 4.09, 9.82], [-0.0, 11.18, 10.8], [-2.79, 2.79, 10.8], [-4.09, 2.1, 11.79], [-1.5, 3.49, 11.79], [4.09, 11.87, 12.96], [-4.09, 4.9, 12.96], [-5.59, 2.79, 13.95], [2.79, 11.18, 13.95], [2.1, 12.48, 14.95], [-2.1, 4.29, 14.95], [-4.9, 4.29, 16.12], [-0.69, 1.3, 16.12], [-2.79, 2.79, 17.11], [0.0, 11.18, 17.11], [-1.3, 4.9, 18.1], [1.3, 11.87, 18.1], [-4.29, 3.49, 19.28], [-1.3, 2.1, 19.28], [2.78, 11.16, 20.27], [-5.59, 2.79, 20.27], [-0.67, 4.09, 21.27], [0.71, 12.68, 21.26], [-1.96, 1.5, 22.3], [-3.58, 4.09, 22.37], [-0.0, 11.17, 23.45], [-2.78, 2.77, 23.27], [1.61, 13.14, 24.26], [-1.57, 3.51, 24.3], [3.59, 10.48, 36.38], [0.79, 11.88, 36.65], [0.79, 11.88, 33.55], [3.59, 10.48, 33.37], [3.64, 10.47, 30.02], [0.83, 11.89, 30.36], [0.9, 11.97, 27.47], [3.44, 10.51, 26.9], [0.79, 4.89, 36.38], [-2.0, 6.29, 36.65], [-2.0, 6.29, 33.55], [0.79, 4.9, 33.37], [0.8, 4.91, 30.08], [-2.01, 6.33, 30.19], [-2.01, 6.37, 27.13], [0.94, 4.92, 26.91], [-6.19, 11.88, 36.38], [2.19, 7.69, 36.65], [2.19, 7.69, 33.55], [-6.19, 11.88, 33.37], [-6.22, 11.86, 30.08], [2.2, 7.7, 30.17], [2.16, 7.73, 27.04], [-6.37, 11.84, 26.91], [-2.0, 13.27, 36.38], [-4.8, 14.67, 36.65], [-4.79, 14.67, 33.55], [-2.0, 13.28, 33.37], [-2.03, 13.22, 30.15], [-4.81, 14.64, 30.15], [-4.75, 14.52, 27.01], [-1.85, 13.21, 27.11], [-8.99, 6.29, 36.38], [-0.61, 2.1, 36.65], [-0.6, 2.1, 33.55], [-8.99, 6.29, 33.37], [-9.04, 6.29, 30.03], [-0.61, 2.12, 30.16], [-0.66, 2.24, 27.04], [-8.86, 6.26, 26.9], [-4.8, 7.68, 36.38], [-7.59, 9.08, 36.65], [-7.59, 9.09, 33.55], [-4.8, 7.69, 33.37], [-4.84, 7.68, 30.15], [-7.61, 9.07, 30.17], [-7.6, 9.04, 27.03], [-4.95, 7.59, 27.16], [-0.61, 9.08, 36.38], [-3.4, 10.48, 36.65], [-3.4, 10.48, 33.55], [-0.61, 9.09, 33.37], [-0.57, 9.09, 30.14], [-3.41, 10.44, 30.2], [-3.41, 10.4, 27.14], [-0.47, 9.2, 27.14], [-3.4, 3.49, 36.38], [-6.19, 4.89, 36.65], [-6.19, 4.89, 33.55], [-3.4, 3.5, 33.37], [-3.38, 3.55, 30.16], [-6.23, 4.89, 30.36], [-6.3, 4.8, 27.47], [-3.55, 3.55, 27.14]], "largest_force_eV_per_A": 0.021}, "run_times": ["structure search with the learned potential PET-MAD and D3 (244 atoms): 336 s on 16 vCPUs (Intel Xeon).", "r²SCAN+rVV10 potentials and edges of a bulk crystal in our DFT code (12 atoms): 6 s on 16 vCPUs (AMD EPYC).", "HSE06 band edges of a bulk crystal in our DFT code (12 atoms): 9 s on 16 vCPUs (AMD EPYC).", "r²SCAN+rVV10 relaxation of a slab in our DFT code, 3 runs (64 to 244 atoms): 90 to 1,389 s each on 16 vCPUs (AMD EPYC).", "r²SCAN+rVV10 single point of a slab in our DFT code, 2 runs (180 to 244 atoms): 337 to 593 s each on 60 vCPUs (AMD EPYC).", "r²SCAN+rVV10 single point of a slab in our DFT code (64 atoms): 113 s on 16 vCPUs (AMD EPYC)."]}